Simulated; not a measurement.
{"formula": "Mg4P6ON12", "space_group": "I-43m", "property": "surface energy and band edges", "of": {"face": "(1 1 0)", "terminations": ["Mg2ON2, with 2 P at 1.43 Å beneath it as cut", "2 P, with 3 N at 0.12 Å beneath it as cut"]}, "method": {"name": "r²SCAN on a slab", "program": "dft"}, "notes": ["The cut breaks 4.3 Mg–N (2.08 Å), 4.3 P–N (1.63 Å) and 2.2 Mg–O (2.08 Å) bonds per nm², for the two new faces together.", "The slab's two sides differ, so its energy and stress are their means, and any pair of numbers is in the order of the terminations.", "The slab is bare and stoichiometric. A learned potential (PET-OMat) chose its cut.", "The remaining notes are on the crystal's structure and ground state.", "The gap in r²SCAN is typically 20 to 30% too narrow, by our tests."], "caution": "Some of these results are doubtful; see the notes after them.", "structure": {"cell": {"a": 8.091}, "sites": [["Mg", "8c", 0.1487, 0.1487, 0.1487], ["P", "12d", 0.25, 0.5, 0], ["O", "2a", 0, 0, 0], ["N", "24g", 0.139, 0.139, 0.4056]], "relaxed_in": "r²SCAN", "starting_structure": "a guess, made by putting other elements into another crystal's structure, and relaxing or resizing it with learned potentials", "slab": {"atoms": 69, "thickness_A": 17.2, "surface_cell": {"a": 7.01, "b": 7.01, "gamma": 109.5}}}, "values": {"mean_surface_energy_J_per_m2": null, "ionisation_energy_eV": null, "electron_affinity_eV": null}, "ground_state": {"method": "r²SCAN", "program": "dft", "energy_above_hull_meV_per_atom": 0, "magnetic_order": "none"}, "notes_on_the_results": {"notes": ["As cut, the slab has an electric field inside, from a polar cut or from charge that passes between its sides, and it wasn't relaxed. Another termination of this face needn't have one. Such a field tilts a slab's levels, and makes its energy depend on its thickness. So its figures are unreliable, and none is given as a value."], "on_the_method": {"known_error": "None applies, since it gives no value."}}, "run_times": {"this_property": ["The learned potential PET-OMat, first guess at the structure, which DFT may not use (23 atoms): 12 s on 4 vCPUs (AMD EPYC).", "The learned potential PET-OMat, screening and relaxations of candidate slabs, 4 runs: from 3.2 min (at most 128 atoms, 1 face) to 4.3 min (at most 128 atoms, 6 faces) on 16 vCPUs, summing to 14 min.", "r²SCAN single point, 19 runs: from 14 s (92 atoms, 2 k-points, cell with vacuum) to 5.7 min (92 atoms, 40 k-points, cell with vacuum) on 16 vCPUs, summing to 38 min.", "r²SCAN single point, 6 runs: from 14 s (23 atoms, 54 k-points) to 67 s (46 atoms, 30 k-points) on 4 vCPUs (Intel Xeon), summing to 4.0 min.", "r²SCAN relaxation in a fixed cell, 7 runs (cell with vacuum): from 19 s (69 atoms, 4 k-points, 6 steps) to 13 min (138 atoms, 24 k-points, 9 steps) on 16 vCPUs (Intel Xeon), summing to 25 min.", "r²SCAN single point with band energies, 2 runs (cell with vacuum): 2.9 min (115 atoms, 16 k-points, bands at 16 k-points) and 5.1 min (138 atoms, 6 k-points, bands at 17 k-points) on 16 vCPUs (Intel Xeon).", "r²SCAN single point with band energies (23 atoms, 3×3×3 k-mesh, bands at 1 k-point): 10 s on 4 vCPUs (Intel Xeon).", "HSE06 single point with band energies (23 atoms, 3×3×3 k-mesh, bands at 5 k-points): 32 s on 16 vCPUs (AMD EPYC).", "HSE06 single point, 3 runs (cell with vacuum): from 66 s (69 atoms, 4 k-points) to 3.7 min (92 atoms, 6 k-points) on 16 vCPUs (Intel Xeon), summing to 6.6 min.", "Together these used 25 vCPU-hours.", "These runs were for 6 cuts of its faces together."]}}